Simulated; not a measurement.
{"formula": "RaIrCl6", "space_group": "C2/c", "property": "magnetic ground state among collinear orders", "method": {"name": "r²SCAN+rVV10", "program": "The DFT code, and the DFT code for spin–orbit coupling, in r²SCAN's locally collinear form", "known_error": "On insulators without a U in our tests, it told rightly whether a magnet has a net moment or is an antiferromagnet in 124 of 135, missed measured ordered moments by 0.4 μB on average, and gave an order to 9 of 22 that really have none."}, "notes": ["The moments are spins alone, and a site's is that within a sphere whose radius is about 0.4 of its atom's shortest bond. That holds only a third to three quarters of a 4d or 5d ion's spin.", "A label such as Cl1 counts that element's sites, in the structure's order.", "The values with spin–orbit coupling rest on a further run, with no atom moved and the spins started along c. All the others leave it out.", "Nearly all the compounds of Ra from which the hull is built are copies of like elements' compounds, so a missing competing phase is likelier than usual.", "The ground state's two gaps alone don't show whether spin–orbit coupling has inverted the bands.", "Without a U, the gap in r²SCAN+rVV10 of a compound with moments on an open d shell can be several times too narrow.", "The magnetic orders were compared without spin–orbit coupling, which is strong on Ir, and can change which is lowest."], "caution": "Some of these results are doubtful; see the notes after them.", "values": {"magnetic_order": "antiferromagnetic", "kind_of_order_is_decided_in_this_method": true, "net_moment_μB_per_formula_unit": 0.0, "site_moments_μB": {"Ir": [0.5, -0.5], "Cl1": [0.09, -0.09]}, "with_spin_orbit": {"sizes_of_spin_moments_μB": {"Ir": 0.1}}, "without_it_on_the_same_k_points": {"sizes_of_spin_moments_μB": {"Ir": 0.5}}, "list_of_orders": [{"order": "the ground state's order (spins opposed in half of the Ir–Ir pairs at 6.44 Å and half at 7.09 Å)", "energy_meV_per_magnetic_atom": -7.6}, {"order": "spins opposed in all of the Ir–Ir pairs at 6.44 Å and all at 7.09 Å", "energy_meV_per_magnetic_atom": -3.1}, {"order": "spins opposed in all of the Ir–Ir pairs at 6.44 Å and half at 7.09 Å", "energy_meV_per_magnetic_atom": -3.1}, {"order": "spins opposed in all of the Ir–Ir pairs at 6.44 Å and none at 7.09 Å", "energy_meV_per_magnetic_atom": -2.7}, {"order": "parallel spins", "energy_meV_per_magnetic_atom": 0}]}, "structure": {"cell": {"a": 9.667, "b": 8.476, "c": 10.806, "beta": 92.35}, "sites": [["Ra", "4e", 0, 0.5191, 0.25], ["Ir", "4c", 0.25, 0.25, 0], ["Cl", "8f", 0.0228, 0.1886, 0.9491], ["Cl", "8f", 0.1958, 0.4824, 0.5064], ["Cl", "8f", 0.2065, 0.2189, 0.2123]], "relaxed_in": "r²SCAN+rVV10", "starting_structure": "a guess, made by putting other elements into another crystal's structure, with its cell estimated from like compounds, by learned potentials and a fit to DFT's volumes"}, "ground_state": {"method": "r²SCAN+rVV10", "program": "The DFT code, and the DFT code for spin–orbit coupling, in r²SCAN's locally collinear form", "energy_above_hull_meV_per_atom": 0}, "notes_on_the_results": {"notes": ["By their coarse meshes of k-points, the list's energies can be several meV off.", "The crystal's relaxation moved far from the starting structure.", "Spins are opposed in half of the Ir–Ir pairs at 6.43 Å and in half at 6.87 Å. With its spins parallel, the net moment is 1.00 μB per formula unit, which counts the spin outside the spheres too.", "This is the lowest state found from ten collinear starts. The list's distances and energies, per Ir, are from rougher runs with fewer k-points, on the structure relaxed from parallel spins. With the two compared states relaxed and with the full k-points, this state lies 7.9 meV per Ir below parallel spins. The list leaves out further states, from −0.9 up.", "The two runs' gaps are 0.45 eV with the coupling and 0.26 eV without it. The gap with the coupling is given as it stands, so its difference from the ground state's own gap includes the change of PAW data.", "With spin–orbit coupling, Ir's spin density can point many ways within each atom, and r²SCAN has no unique form for that. The run with it takes the locally collinear form, which follows the spin's direction at each point. The gap and Ir's spin can depend strongly on that choice, and on the code. The projected form, which is the DFT code's default and takes only the spin along one axis, tends to give narrower gaps, and the multicollinear form wider ones. None is known to be the most accurate.", "The integral of the spin density's size, whatever its direction, is 1.04 μB per formula unit with the coupling and 1.04 without it."]}}